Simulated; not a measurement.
{"title": "Ordered monolayers of R–PO(OH)₂ (R = ethyl) on bare NiAl(110)", "method": "Plane-wave PAW DFT in VASP 6.6.1, at 0 K with no vibrations. rev-vdW-DF2 relaxed the structures, and r²SCAN+rVV10, optB88-vdW and BEEF-vdW are single points on those. The three vdW-DFs use VASP's recommended PAW datasets at 500 eV, and r²SCAN+rVV10 harder ones at 600 eV. The single points have real-space projectors, a dipole correction and on a metal a finer mesh of k-points than the relaxations. Smearing is Gaussian, of 0.15 eV on a metal and otherwise 0.03, and energies are extrapolated to none. At each density, rigid molecules with extended chains were packed from random starts, the learned potential PET-MAD-S with D3 relaxed and varied the best of those, and DFT relaxed the lowest few. The free molecule is the lowest of up to four conformers, with its chain extended. A second search on the potential began from the lowest arrangements of the heads and their protons that it had found with ethyl tails.", "known_errors": "This kind of calculation missed our marks against measured monolayers, each of which was compared at its measured density, or else at the one with the lowest energy per molecule. For 33 layers the change of work function was off by 0.5 to 0.6 eV (69 to 87%, by the functional), mostly too negative, which is about as poor as guessing one value. Only 8 of those were measured from a clean face, and there rev-vdW-DF2 was off by 0.4 eV (56%). The tilts of 22 were off by 23° (109%), mostly too large. The thicknesses of 13 were off by 18%, and the densities of 18 by 19%, both mostly too small. The energies are unchecked. A second, harder search of 55 random layers found a packing over 0.1 eV lower for 3 of them, by up to 0.3 eV (16%). It moved their changes of work function, which depend strongly on the packing, by about 0.14 eV (12%) on average, and by up to 1.6 eV. Finer k-points moved 16 layers' energies by at most 0.02 eV (0.3% on average). The layer is a perfect crystal with at most three molecules in its cell, on a flat face. So small a cell can space the heads unevenly, which overstates a layer's crowding. A real layer has disordered chains, domains and pinholes, and may rebuild the face, as thiolates do on Cu, Ag and Au by binding adatoms. The search started from the stated form of the head, with acidic protons free to move, so another form may be lower. No barrier to forming the layer, or to its falling apart, was calculated. The energies leave out the entropy that a gas loses on binding, and any solvent, so they don't by themselves say which density forms. ", "face": {"name": "bare NiAl(110)", "made": "The slab was cut from the bulk crystal, with 4 atomic layers. The lowest 2 are held at the bulk's places. It keeps the lattice constants of r²SCAN+rVV10, and was relaxed again in each layer's own cell."}, "molecule": {"formula": "C₂H₇O₃P", "smiles": "OP(=O)(O)CC", "R": "ethyl"}, "equation": "R–PO(OH)₂ → RPO₃H* + ½ H₂", "notation": "* marks what is on the face, and a negative energy is downhill from the clean face and the gas. A tilt is from the face's normal, and the thickness runs from the clean face's highest atom to each molecule's highest, both other than H, and is averaged over the cell's molecules. The change of work function is that of the vacuum level over the face, against that under the slab.", "layers": [{"molecules_per_nm²": 4.33, "area_per_molecule_Å²": 23.1, "molecules_in_the_cell": 1, "k_points": "9×9", "energy_of_the_equation_per_molecule_eV": {"rev-vdW-DF2": -2.43, "r²SCAN+rVV10": -2.47, "optB88-vdW": -2.68, "BEEF-vdW": -2.14}, "energy_per_area_in_rev-vdW-DF2_eV_per_nm²": -10.5, "change_of_work_function_eV": {"rev-vdW-DF2": -1.96, "r²SCAN+rVV10": -2.07, "optB88-vdW": -1.94, "BEEF-vdW": -1.9}, "work_function_of_the_clean_slab_eV": {"rev-vdW-DF2": 4.96, "r²SCAN+rVV10": 4.9, "optB88-vdW": 4.91, "BEEF-vdW": 4.93}, "thickness_Å": 5.4, "each_molecule's_bonds_to_the_face_Å": ["O–Al 1.88, O–Al 1.91"], "packings_relaxed_with_the_potential": 205, "DFT's_other_packings_above_it_eV_per_molecule": [0.13, 0.2]}, {"molecules_per_nm²": 3.46, "area_per_molecule_Å²": 28.9, "molecules_in_the_cell": 2, "k_points": "4×8", "energy_of_the_equation_per_molecule_eV": {"rev-vdW-DF2": -2.4, "r²SCAN+rVV10": -2.45, "optB88-vdW": -2.64, "BEEF-vdW": -2.08}, "energy_per_area_in_rev-vdW-DF2_eV_per_nm²": -8.3, "change_of_work_function_eV": {"rev-vdW-DF2": -1.73, "r²SCAN+rVV10": -1.83, "optB88-vdW": -1.73, "BEEF-vdW": -1.66}, "work_function_of_the_clean_slab_eV": {"rev-vdW-DF2": 4.91, "r²SCAN+rVV10": 4.88, "optB88-vdW": 4.89, "BEEF-vdW": 4.91}, "thickness_Å": 4.9, "each_molecule's_bonds_to_the_face_Å": ["O–Al 1.86, O–Al 1.89", "O–Al 1.87, O–Al 1.97"], "packings_relaxed_with_the_potential": 239, "DFT's_other_packings_above_it_eV_per_molecule": [0.0, 0.06]}], "between_the_densities": {"molecules_per_nm²_with_the_lowest_energy_per_molecule": {"rev-vdW-DF2": 4.33, "r²SCAN+rVV10": 4.33, "optB88-vdW": 4.33, "BEEF-vdW": 4.33}, "one_density_is_within_0.05_eV_of_the_lowest_in_every_method": true, "energy_of_each_added_molecule_eV": {"from 3.46 to 4.33 per nm²": {"rev-vdW-DF2": -2.5, "r²SCAN+rVV10": -2.5, "optB88-vdW": -2.9, "BEEF-vdW": -2.4}}, "note": "An added molecule's energy is a small difference between two layers, which magnifies their errors several times."}, "structure_of_one_layer": {"molecules_per_nm²": 4.33, "cell_Å": [[-2.857, 4.041, 0.0], [-2.857, -4.041, 0.0], [0.0, 0.0, 30.0]], "atoms_Å": ["Ni -2.86 2.02 1.00 held", "Al -4.29 0.00 1.00 held", "Ni 0.00 0.00 3.02 held", "Al -1.43 -2.02 3.02 held", "Ni -2.86 -2.02 5.11", "Al -1.43 0.00 5.01", "Ni -2.84 0.01 6.89", "Al -1.45 2.04 7.39", "Ni -2.86 -2.02 1.00 held", "Al -1.43 0.00 1.00 held", "Ni -2.86 0.00 3.02 held", "Al -1.43 2.02 3.02 held", "Ni -2.86 2.02 5.06", "Al -4.28 0.00 5.02", "Ni -0.02 -0.00 6.89", "Al -1.41 -2.02 7.38", "O -1.28 2.09 9.29", "P 0.00 1.72 10.07", "O 1.28 1.97 9.26", "O -0.03 0.21 10.58", "C 0.03 2.65 11.60", "C 1.14 2.22 12.57", "H 0.25 -0.49 9.92", "H -0.97 2.54 12.06", "H 0.13 3.70 11.30", "H 0.99 1.19 12.91", "H 1.15 2.88 13.45", "H 2.12 2.29 12.08"]}, "run_times": ["rev-vdW-DF2 relaxation of a molecule in VASP, with the learned potential PET-MAD-S choosing the steps, 4 runs (13 atoms): 267 to 463 s each on 32 vCPUs (AMD EPYC, Intel Xeon).", "single points of a molecule in VASP, in rev-vdW-DF2, optB88-vdW, BEEF-vdW (13 atoms): 203 s on 32 vCPUs (Intel Xeon).", "single points of a molecule in VASP, in r²SCAN+rVV10 (13 atoms): 279 s on 32 vCPUs (AMD EPYC).", "rev-vdW-DF2 relaxation of a molecule in VASP, with the learned potential PET-MAD-S choosing the steps (2 atoms): 160 s on 8 vCPUs (AMD EPYC).", "single points of a molecule in VASP, in rev-vdW-DF2, optB88-vdW, BEEF-vdW (2 atoms): 206 s on 8 vCPUs (AMD EPYC).", "single points of a molecule in VASP, in r²SCAN+rVV10 (2 atoms): 183 s on 8 vCPUs (AMD EPYC).", "search over packings with the learned potential PET-MAD-S and D3, 5 runs (28 atoms): 112 to 318 s each on 16 vCPUs (AMD EPYC, Intel Xeon).", "rev-vdW-DF2 relaxation in VASP, with the learned potential PET-MAD-S choosing the steps, 8 runs (16 to 40 atoms): 386 to 1,177 s each on 16 vCPUs (AMD EPYC).", "single points in VASP, in rev-vdW-DF2, optB88-vdW, BEEF-vdW, 3 runs (16 to 40 atoms): 646 to 2,583 s each on 16 vCPUs (AMD EPYC).", "single points in VASP, in r²SCAN+rVV10, 4 runs (16 to 64 atoms): 1,523 to 6,926 s each on 32 vCPUs (AMD EPYC, Intel Xeon).", "single points in VASP, in rev-vdW-DF2, with spin (28 atoms): 434 s on 16 vCPUs (AMD EPYC).", "search over packings with the learned potential PET-MAD-S and D3, 5 runs (64 atoms): 326 to 525 s each on 32 vCPUs (AMD EPYC, Intel Xeon).", "rev-vdW-DF2 relaxation in VASP, with the learned potential PET-MAD-S choosing the steps, 4 runs (64 atoms): 1,280 to 4,233 s each on 32 vCPUs (AMD EPYC, Intel Xeon).", "single points in VASP, in rev-vdW-DF2, optB88-vdW, BEEF-vdW (64 atoms): 1,855 s on 32 vCPUs (AMD EPYC).", "single points in VASP, in rev-vdW-DF2, with spin (64 atoms): 804 s on 32 vCPUs (AMD EPYC)."]}